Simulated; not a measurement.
{"formula": "Rb4RhSCl12", "space_group": "P4/mmm", "property": "magnetic ground state among collinear orders", "method": {"name": "r²SCAN+rVV10", "program": "dft", "known_error": "On oxides and halides that come out as metals without a U in our tests, it told rightly whether a magnet has a net moment or is an antiferromagnet in 25 of 44, and gave moments to 32 of 38 that have no magnetic order. Its competing phases and elements may have used any of our builds. Put on one zero, their energies agreed within 0.13 meV per atom in nine of ten, but about one magnetic run in fifty ended in another state."}, "notes": ["The moments are spins alone, and a site's is that within a sphere whose radius is about 0.4 of its atom's shortest bond. That holds only a third to three quarters of a 4d or 5d ion's spin.", "A label such as Cl3 counts that element's sites, in the structure's order.", "Without a U, r²SCAN+rVV10 can turn an insulating oxide or halide with moments into a metal.", "r²SCAN+rVV10 can give a metal moments that are too large, or that the real one lacks, and can choose the wrong order."], "caution": "Some of these results are doubtful; see the notes after them.", "values": {"magnetic_order": "antiferromagnetic", "kind_of_order_is_decided_in_this_method": true, "net_moment_μB_per_formula_unit": 0.0, "site_moments_μB": {"Rh": [0.6, -0.6], "Cl3": [0.05, -0.05]}, "list_of_orders": [{"order": "the ground state's order (spins opposed in all of the Rh–Rh pairs at 6.85 Å and none at 9.99 Å)", "energy_meV_per_magnetic_atom": -4.0}, {"order": "spins opposed in all of the Rh–Rh pairs at 6.85 Å and all at 9.99 Å", "energy_meV_per_magnetic_atom": -3.8}, {"order": "spins opposed in half of the Rh–Rh pairs at 6.85 Å and none at 9.99 Å", "energy_meV_per_magnetic_atom": -2.1}, {"order": "spins opposed in half of the Rh–Rh pairs at 6.85 Å and all at 9.99 Å", "energy_meV_per_magnetic_atom": -2.0}, {"order": "parallel spins", "energy_meV_per_magnetic_atom": 0}]}, "structure": {"cell": {"a": 6.85, "c": 9.985}, "sites": [["Rb", "4i", 0, 0.5, 0.2516], ["Rh", "1a", 0, 0, 0], ["S", "1d", 0.5, 0.5, 0.5], ["Cl", "2g", 0, 0, 0.2356], ["Cl", "2h", 0.5, 0.5, 0.2668], ["Cl", "4j", 0.2391, 0.2391, 0], ["Cl", "4k", 0.2605, 0.2605, 0.5]], "relaxed_in": "r²SCAN+rVV10", "starting_structure": "a guess, made by putting other elements into another crystal's structure, and relaxing or resizing it with learned potentials"}, "ground_state": {"method": "r²SCAN+rVV10", "program": "dft", "energy_above_hull_meV_per_atom": 1}, "notes_on_the_results": {"notes": ["By their coarse meshes of k-points, the list's energies can be several meV off.", "Spins are opposed in all of the Rh–Rh pairs at 6.85 Å and in none at 9.69 Å. The spins form alternating (110) layers, 4.8 Å apart. With its spins parallel, the net moment is 0.98 μB per formula unit, which counts the spin outside the spheres too.", "This is the lowest state found from nine collinear starts. The list's distances and energies, per Rh, are from rougher runs with fewer k-points, on the structure relaxed from parallel spins. With the full k-points, and relaxed only where that promised a gain, this state lies 5.4 meV per Rh below parallel spins. Relaxing this order promised next to no gain, so its structure is the one to which the parallel start relaxed. The list leaves out further states, from +0.2 up.", "The Rh ions lie on a symmetry axis and, by a rough count from the net moment, may have their d level partly filled. Uniform strains that split it led to no clearly lower state, but no run started from a Jahn–Teller distortion that alternates from ion to ion. So r²SCAN+rVV10 could have missed a gap that needs such a distortion, or an order of the orbitals or charges.", "The ground state's Fermi level lies about 0.1 eV below a gap of about 1.5 eV, with 2 holes between them for every 36 atoms.", "The ground state leaves out spin–orbit coupling, which is strong on Rh, and can change or remove the moments, and with them the order and any gap."]}}